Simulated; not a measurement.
{"formula": "LaAu5In", "space_group": "P4/nmm", "property": "orbital make-up of the electronic states", "method": {"name": "r²SCAN, with Löwdin's projections of the states", "program": "our DFT code", "known_error": "In our tests on 61 crystals, our DFT code and VASP agreed within 0.05 eV on a centre and 1 point on a share nine times in ten, but another choice of orbitals often changes a share by 10 to 60% of itself, and typically moves a centre by 0.1 eV, or by 0.3 for an early metal's d and 0.7 for a metal's p."}, "notes": ["Our DFT code projects the states on free atoms' orbitals, made orthogonal by Löwdin's method, and our own script averages over energy, so counts and shares are approximate.", "A shell's centre is the mean energy of the middle 80% of its filled states, over all its element's atoms, and its marks are the means around their 10% and 90% points. Its count includes its share of the bonds, so a formally empty shell has one too.", "Energies are from the Fermi level, and states are counted down to −12 eV, or −17 for La 5d, In 5s and In 5p. A shell may have gaps between its marks, so its centre is a mean and needn't be a level. Weight in a distant band can pull a mark far out, and the centre too.", "Densities of states are of both spins, and are converged to about 5%, except beside narrow peaks and in dips. Those at the Fermi level are averaged over about 0.1 eV, so beside a steep edge they take in its tail.", "The rest of the states lies in shells that aren't named, such as most elements' outer s, or in no orbital, as between the atoms. Most metals' empty p shells aren't projected on, so their neighbours' counts and shares take in part of that weight.", "The d shell of La is wide enough to take in part of the neighbours' states, so its weight in the filled states and at the Fermi level can be too high.", "The f shell of La is empty in the free atom, so its count is mixed in from other states, and its weight in the filled states and at the Fermi level depends much on the projection.", "These states are calculated without spin–orbit coupling, which would split Au 5d and In 5p."], "structure": {"origin_choice": 2, "cell": {"a": 7.234, "c": 5.499}, "sites": [["La", "2c", 0.25, 0.25, 0.2422], ["Au", "2a", 0.75, 0.25, 0], ["Au", "8j", 0.056, 0.056, 0.7479], ["In", "2b", 0.75, 0.25, 0.5]], "relaxed_in": "r²SCAN", "starting_structure": "a guess, made by putting other elements into another crystal's structure, and relaxing or resizing it with learned potentials"}, "values": {"filled_shells": {"La 5d": {"electrons_per_atom": 2.2, "centre_eV": -3.04, "lower_mark_eV": -6.5, "upper_mark_eV": -0.3}, "La 4f": {"electrons_per_atom": 0.2, "centre_eV": -2.57, "lower_mark_eV": -5.7, "upper_mark_eV": -0.2}, "Au 5d": {"electrons_per_atom": 9.7, "centre_eV": -4.66, "lower_mark_eV": -6.1, "upper_mark_eV": -3.0}, "In 5s": {"electrons_per_atom": 1.3, "centre_eV": -6.31, "lower_mark_eV": -8.9, "upper_mark_eV": -1.0}, "In 5p": {"electrons_per_atom": 2.4, "centre_eV": -4.01, "lower_mark_eV": -7.0, "upper_mark_eV": -0.7}}, "states_at_the_fermi_level_per_eV_per_atom": 0.44, "mean_states_per_eV_per_atom_in_ranges_from_the_fermi_level": {"−1.5 to 0 eV": 0.35, "−0.3 to 0 eV": 0.41, "0 to 0.3 eV": 0.38, "0 to 1.5 eV": 0.34}, "shares_at_the_fermi_level_percent": {"La 5d": 30, "In 5p": 14, "Au 5d": 13, "La 4f": 4, "In 5s": 4, "the rest": 35}, "states_at_the_fermi_level_per_eV_per_atom_of_its_element": {"La 5d": 0.91, "La 4f": 0.13, "Au 5d": 0.079, "In 5s": 0.13, "In 5p": 0.44}}, "ground_state": {"method": "r²SCAN", "program": "our DFT code", "energy_above_hull_meV_per_atom": 0, "magnetic_order": "none"}, "notes_on_the_results": {"notes": ["Within 1.5 eV of the Fermi level the density of states, per eV and atom and averaged over about 0.1 eV, is highest (0.45) at the upper end of that range. Within 1.5 eV of the Fermi level it is lowest (0.26) at +1.15 eV."]}, "run_times": {"this_property": ["Our DFT code, r²SCAN single point with density of states (14 atoms, 175 k-points, 972-point k-mesh for the density of states): 52 s on 16 vCPUs (Intel Xeon)."]}}